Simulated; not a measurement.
{"material": "I-42d AgAlTe₂(103) on Pnnm RuAs₂(001)", "family": "junctions of semiconductors and insulators", "design": {"substrate": "RuAs2", "film": "AgAlTe2", "fit": 1}, "method": "One abrupt interface between two stoichiometric slabs in vacuum, at 0 K, with the film strained to the substrate. Indices are on the axes of each space group's standard setting. Each crystal was relaxed beforehand in r²SCAN+rVV10 in VASP. The learned potential PET-MAD ranked its faces and endings, and with D3 chose the arrangement, and but for magnetic metals and some other magnets set the film's thinning and inner displacements and each slab's far face, which DFT holds as they are. r²SCAN+rVV10 in our DFT code (PAW, 480 eV, dipole correction) relaxed up to 6 Å on each side of the interface, and the same atoms of each slab alone, for up to three pairs of endings. The values are those of the pair with the highest work of separation less the cost of its two cuts, which is the potential's less what the bare slabs gain in DFT. Band edges are those of the unstrained bulk crystals in HSE06, plus any spin–orbit shift from r²SCAN in VASP, lined up by the atoms' potentials in each slab's middle, and followed to the interface along any field there.", "check_against_measurements": {"summary": "The valence offsets were compared with published measurements on 103 pairs, whatever face was measured, and the conduction offsets on 40, many of them derived from measured gaps. They were 0.91 and 0.93 eV off (root mean square). Half of the valence offsets were within 0.38 eV, but 19 missed by over 1 eV, and the worst by 3.9 eV. Sorted afterwards, those with a face that is said to be made neutral by a partly filled plane, or with a warning of a field, did no better than predicting no change, and those with a gap of over 6 eV were about 1.2 eV off. The work and the dipole are unchecked. About a fifth of the library was added after this comparison: most of its magnets, ordered alloys and semimetals, every crystal of over 24 atoms, and those with Pr, Nd or a noble gas.", "properties": {"valence offset": {"bar": "missed, with a mean error in a change of 0.92 eV, against a bar of 0.35 and 1.76 for predicting no change", "least_change_taken_as_resolved": "0.95 eV"}, "conduction offset": {"bar": "missed, with a mean error in a change of 0.70 eV, against a bar of 0.35 and 1.42 for predicting no change", "least_change_taken_as_resolved": "0.95 eV"}}}, "known_limit": "Our DFT code often warns that a k-mesh, which is shifted off Γ, lacks the crystal's symmetry. For 107 bulk crystals with that warning, the HSE06 gaps were within 0.1 eV of VASP's. Its effect on the slabs is untested.", "warnings": ["Nothing tests how far the two crystals would react in time, or whether this interface could be grown. Other faces, endings or oxygen contents can give very different values."], "caution": "Some of these results are doubtful; see the notes after them.", "substrate": {"formula": "RuAs2", "space_group": "Pnnm", "lattice_lengths_A": [5.427, 6.193, 2.992], "face": "(001)", "cells_in_the_ending": 1, "outer_planes_before_relaxing": "RuAs₂, RuAs₂ at 1.5 Å, RuAs₂ at 3.0 Å", "on_the_relaxed_bare_face": "each element's outermost atom lies at a depth of 0.0 Å for As and 0.1 Å for Ru", "hse06_gap_eV": 1.0, "r2scan_rvv10_gap_without_spin_orbit_coupling_eV": 0.62, "spin_orbit_coupling_included": true, "bare_ionisation_energy_eV": 5.23, "bare_electron_affinity_eV": 4.23}, "film": {"formula": "AgAlTe2", "space_group": "I-42d", "lattice_lengths_A": [6.338, 6.338, 12.03], "face": "(103)", "cells_in_the_ending": 1, "outer_planes_before_relaxing": "Te, Al at 0.5 Å, Te at 0.9 Å, Al at 1.3 Å", "on_the_relaxed_bare_face": "each element's outermost atom lies at a depth of 0.0 Å for Te, 1.5 Å for Al and 2.4 Å for Ag", "note": "The lattice lengths are the unstrained crystal's, and the bare levels the strained film's.", "hse06_gap_eV": 1.96, "r2scan_rvv10_gap_without_spin_orbit_coupling_eV": 1.71, "spin_orbit_coupling_included": true, "bare_ionisation_energy_eV": 5.9, "bare_electron_affinity_eV": 3.94}, "fit": "2 cells of AgAlTe₂(103) on 4 of RuAs₂(001), with [010] along [010], in 134.4 Å² and 276 atoms; the film is strained by −2.3% and −3.5% in the plane and +3.0% along its normal", "values": {"valence_offset_eV": -0.21, "conduction_offset_eV": 0.75, "work_of_separation_J_per_m2": 1.18, "shortest_distance_across_A": 2.39, "interface_dipole_eV": 0.46, "alignment": "straddling (type I), with the lower conduction edge in RuAs₂ and the higher valence edge in RuAs₂"}, "standard_errors": {}, "definitions": {"valence_offset_eV": "The film's valence edge less the substrate's.", "conduction_offset_eV": "The film's conduction edge less the substrate's.", "work_of_separation_J_per_m2": "The energy to part the interface into two relaxed slabs, with the film still strained.", "shortest_distance_across_A": "The shortest distance between an atom of the substrate and one of the film.", "interface_dipole_eV": "How far joining raises the film's levels against the substrate's, from where a common vacuum level puts them."}, "search": ["the learned potential PET-MAD, with D3's dispersion, relaxed 32 placings of 2 pairs of endings, and has a work of separation of 1.16 J/m² for this one", "RuAs₂ ends, before relaxing and in one cell of its face, in RuAs₂, RuAs₂ at 1.5 Å, RuAs₂ at 3.0 Å", "AgAlTe₂ ends, before relaxing and in one cell of its face, in Te, Al at 0.5 Å, Te at 0.9 Å, Al at 1.3 Å"], "other_endings": ["in the same DFT with AgAlTe₂ ending in Ag, Te at 0.4 Å, Ag at 0.8 Å, Te at 1.2 Å, which ranks 0.14 J/m² behind: valence offset −0.16 eV, conduction offset +0.80 eV, dipole +0.21 eV and work of separation 1.03 J/m², with a bare ionisation energy of 5.61 eV for AgAlTe₂ and Ag–As nearest across (its joined cell's furthest atom, of Ag, moved 1.76 Å; less sure, for next to no gap in the joined cell, states deep in a bare slab's gap, a rearranged joined cell and the start of a reaction or of mixing)"], "bonding": "shortest distance across 2.39 Å (Al–As, the film's atom first); contacts within 1.17 times their covalent radii and 0.7 Å of both atoms' shortest: Al–As 1.5 per nm² at 2.39–2.45 Å, Al–Ru 1.5 per nm² at 2.43–2.59 Å, Te–As 2.2 per nm² at 2.65–2.77 Å, Te–Ru 3.0 per nm² at 2.75–3.13 Å", "structure": {"cell_A": [[0.0, 6.193, 0.0], [-21.71, 0.0, 0.0], [0.0, 0.0, 56.0]], "symbols": "Ru As As Ru As As Ru As As Ru As As Ru As As Ru As As Ru As As Ru As As Ru As As Ru As As Ru As As Ru As As Ru As As Ru As As Ru As As Ru As As Ru As As Ru As As Ru As As Ru As As Ru As As Ru As As Ru As As Ru As As Ru As As Ru As As Ru As As Ru As As Ru As As Ru As As Ru As As Ru As As Ru As As Ru As As Ru As As Ru As As Ru As As Ru As As Ru As As Ru As As Ru As As Ru As As Ru As As Ru As As Ru As As Ru As As Ru As As Ru As As Ru As As Ru As As Ru As As Ru As As Ru As As Ru As As Ru As As Ru As As Ru As As Ru As As Ru As As Ru As As Ag Te Ag Te Al Te Al Te Ag Te Ag Te Al Te Al Te Ag Te Ag Te Al Te Al Te Ag Te Ag Te Al Te Al Te Ag Te Ag Te Al Te Al Te Ag Te Ag Te Al Te Al Te Ag Te Ag Te Al Te Al Te Ag Te Ag Te Al Te Al Te Ag Te Ag Te Al Te Al Te Ag Te Ag Te Al Te Al Te Ag Te Ag Te Al Te Al Te Ag Te Ag Te Al Te Al Te", "substrate_atoms": 180, "positions_from_the_learned_potential_A": [[-16.28, 6.19, 6.8], [-11.73, 3.95, 6.69], [-15.39, 2.24, 6.69], [-13.57, 3.1, 8.15], [-14.49, 5.37, 8.1], [-12.64, 0.83, 8.1], [-16.28, 0.0, 9.65], [-11.77, 3.93, 9.63], [-15.36, 2.26, 9.63], [-13.57, 3.1, 11.11], [-14.49, 5.37, 11.12], [-12.64, 0.83, 11.12], [-16.28, 0.0, 12.61], [-11.78, 3.92, 12.61], [-15.36, 2.27, 12.61], [-13.57, 3.1, 14.11], [-14.49, 5.37, 14.11], [-12.64, 0.83, 14.11], [-16.28, 0.0, 15.61], [-11.78, 3.92, 15.61], [-15.36, 2.27, 15.61], [-13.57, 3.1, 17.1], [-14.49, 5.37, 17.1], [-12.64, 0.83, 17.1], [-16.28, 0.0, 18.6], [-11.78, 3.92, 18.6], [-15.36, 2.27, 18.6], [-13.57, 3.1, 20.09], [-14.49, 5.37, 20.09], [-12.64, 0.83, 20.09], [-16.28, 0.0, 21.59], [-11.78, 3.92, 21.59], [-15.36, 2.27, 21.59], [-13.57, 3.1, 23.07], [-14.5, 5.37, 23.09], [-12.63, 0.83, 23.1], [-16.32, 0.03, 24.56], [-11.75, 3.92, 24.55], [-15.37, 2.28, 24.54], [-13.58, 3.1, 25.97], [-14.5, 5.38, 26.03], [-12.64, 0.84, 26.06], [-16.23, 0.02, 27.48], [-11.75, 3.86, 27.4], [-15.36, 2.41, 27.52], [-10.86, 6.19, 6.8], [-6.31, 3.95, 6.69], [-9.97, 2.24, 6.69], [-8.14, 3.1, 8.15], [-9.06, 5.37, 8.1], [-7.21, 0.83, 8.1], [-10.85, 0.0, 9.65], [-6.35, 3.93, 9.63], [-9.93, 2.26, 9.63], [-8.14, 3.1, 11.11], [-9.07, 5.37, 11.12], [-7.21, 0.83, 11.12], [-10.85, 0.0, 12.61], [-6.35, 3.92, 12.61], [-9.93, 2.27, 12.61], [-8.14, 3.1, 14.11], [-9.07, 5.37, 14.11], [-7.22, 0.83, 14.11], [-10.85, 0.0, 15.61], [-6.35, 3.92, 15.61], [-9.93, 2.27, 15.61], [-8.14, 3.1, 17.1], [-9.07, 5.37, 17.1], [-7.22, 0.83, 17.1], [-10.85, 0.0, 18.6], [-6.35, 3.92, 18.6], [-9.93, 2.27, 18.6], [-8.14, 3.1, 20.09], [-9.07, 5.37, 20.09], [-7.22, 0.83, 20.09], [-10.85, 0.0, 21.59], [-6.35, 3.92, 21.59], [-9.93, 2.27, 21.59], [-8.15, 3.09, 23.08], [-9.07, 5.36, 23.1], [-7.22, 0.82, 23.1], [-10.83, 6.18, 24.58], [-6.36, 3.92, 24.56], [-9.91, 2.25, 24.59], [-8.12, 3.07, 26.05], [-9.08, 5.36, 26.23], [-7.17, 0.8, 26.17], [-10.93, 6.13, 27.58], [-6.32, 3.94, 27.52], [-9.96, 2.15, 27.5], [-5.43, 6.19, 6.8], [-0.88, 3.95, 6.69], [-4.54, 2.24, 6.69], [-2.71, 3.1, 8.15], [-3.64, 5.37, 8.1], [-1.78, 0.83, 8.1], [-5.43, 0.0, 9.65], [-0.92, 3.93, 9.63], [-4.5, 2.26, 9.63], [-2.71, 3.1, 11.11], [-3.64, 5.37, 11.12], [-1.78, 0.83, 11.12], [-5.43, 0.0, 12.61], [-0.93, 3.92, 12.61], [-4.5, 2.27, 12.61], [-2.71, 3.1, 14.11], [-3.64, 5.37, 14.11], [-1.79, 0.83, 14.11], [-5.43, 0.0, 15.61], [-0.93, 3.92, 15.61], [-4.5, 2.27, 15.61], [-2.71, 3.1, 17.1], [-3.64, 5.37, 17.1], [-1.79, 0.83, 17.1], [-5.43, 0.0, 18.6], [-0.93, 3.92, 18.6], [-4.5, 2.27, 18.6], [-2.71, 3.1, 20.09], [-3.64, 5.37, 20.09], [-1.79, 0.83, 20.09], [-5.43, 0.0, 21.59], [-0.93, 3.92, 21.59], [-4.5, 2.27, 21.59], [-2.71, 3.09, 23.05], [-3.64, 5.36, 23.08], [-1.77, 0.83, 23.1], [-5.43, 6.18, 24.51], [-0.92, 3.92, 24.56], [-4.5, 2.25, 24.56], [-2.71, 3.07, 25.96], [-3.63, 5.36, 26.09], [-1.75, 0.82, 26.15], [-5.34, 6.18, 27.46], [-1.04, 3.97, 27.59], [-4.44, 2.21, 27.61], [-0.0, 6.19, 6.8], [-17.16, 3.95, 6.69], [-20.82, 2.24, 6.69], [-18.99, 3.1, 8.15], [-19.92, 5.37, 8.1], [-18.06, 0.83, 8.1], [-21.71, 0.0, 9.65], [-17.2, 3.93, 9.63], [-20.79, 2.26, 9.63], [-19.0, 3.1, 11.11], [-19.92, 5.37, 11.12], [-18.06, 0.83, 11.12], [0.0, 0.0, 12.61], [-17.21, 3.92, 12.61], [-20.78, 2.27, 12.61], [-19.0, 3.1, 14.11], [-19.92, 5.37, 14.11], [-18.07, 0.83, 14.11], [0.0, 0.0, 15.61], [-17.21, 3.92, 15.61], [-20.78, 2.27, 15.61], [-19.0, 3.1, 17.1], [-19.92, 5.37, 17.1], [-18.07, 0.83, 17.1], [0.0, 0.0, 18.6], [-17.21, 3.92, 18.6], [-20.78, 2.27, 18.6], [-19.0, 3.1, 20.09], [-19.92, 5.37, 20.09], [-18.07, 0.83, 20.09], [0.0, 0.0, 21.59], [-17.21, 3.92, 21.59], [-20.78, 2.27, 21.59], [-19.01, 3.1, 23.09], [-19.93, 5.37, 23.1], [-18.08, 0.84, 23.09], [-21.7, 0.0, 24.58], [-17.24, 3.94, 24.58], [-20.78, 2.26, 24.61], [-19.06, 3.11, 26.09], [-20.0, 5.39, 26.22], [-18.07, 0.84, 26.18], [-0.07, 6.17, 27.62], [-17.18, 4.0, 27.39], [-20.79, 2.28, 27.74], [-1.9, 1.67, 48.39], [-11.33, 2.77, 49.31], [-9.6, 4.46, 47.99], [-7.13, 3.4, 48.78], [-5.61, 4.44, 47.13], [-3.15, 3.63, 47.14], [-11.81, 1.99, 46.92], [-9.77, 0.42, 46.3], [-7.62, 2.43, 46.26], [-5.78, 0.26, 45.52], [-3.57, 1.86, 45.05], [-12.18, 3.43, 44.74], [-10.24, 5.09, 44.22], [-8.16, 3.56, 43.78], [-6.09, 5.03, 43.34], [-4.13, 3.42, 42.82], [-12.83, 1.99, 42.49], [-10.78, 0.2, 42.03], [-8.73, 1.98, 41.6], [-6.54, 0.35, 41.25], [-4.56, 1.94, 40.71], [-2.48, 0.46, 40.29], [-11.26, 5.03, 39.85], [-9.3, 3.42, 39.33], [-7.14, 5.09, 39.0], [-5.1, 3.3, 38.54], [-3.04, 5.07, 38.11], [-11.7, 0.35, 37.76], [-9.73, 1.94, 37.22], [-7.64, 0.46, 36.8], [-5.57, 1.94, 36.36], [-3.61, 0.32, 35.84], [-12.31, 5.09, 35.51], [-10.27, 3.3, 35.06], [-8.21, 5.07, 34.62], [-6.04, 3.4, 34.24], [-4.05, 4.99, 33.79], [-12.75, 0.52, 33.39], [-10.64, 1.94, 32.84], [-8.9, 0.15, 32.19], [-6.87, 1.95, 31.91], [-4.49, 0.49, 31.89], [-2.05, 1.62, 31.38], [-11.04, 3.14, 30.56], [-9.71, 5.33, 29.73], [-7.2, 3.96, 30.06], [-4.93, 5.39, 29.7], [-3.03, 3.45, 29.57], [-12.75, 4.76, 48.39], [-0.47, 5.87, 49.31], [-20.45, 1.37, 47.99], [-17.99, 0.3, 48.78], [-16.47, 1.34, 47.13], [-14.01, 0.53, 47.14], [-0.95, 5.09, 46.92], [-20.62, 3.52, 46.3], [-18.48, 5.52, 46.26], [-16.64, 3.35, 45.52], [-14.43, 4.95, 45.05], [-1.33, 0.33, 44.74], [-21.09, 1.99, 44.22], [-19.02, 0.46, 43.78], [-16.94, 1.94, 43.34], [-14.98, 0.32, 42.82], [-1.97, 5.09, 42.49], [-21.64, 3.3, 42.03], [-19.58, 5.07, 41.6], [-17.39, 3.45, 41.25], [-15.42, 5.03, 40.71], [-13.33, 3.56, 40.29], [-0.4, 1.94, 39.85], [-20.15, 0.32, 39.33], [-17.99, 1.99, 39.0], [-15.95, 0.2, 38.54], [-13.9, 1.98, 38.11], [-0.85, 3.45, 37.76], [-20.58, 5.03, 37.22], [-18.5, 3.56, 36.8], [-16.42, 5.03, 36.36], [-14.47, 3.42, 35.84], [-1.45, 1.99, 35.51], [-21.12, 0.2, 35.06], [-19.06, 1.98, 34.62], [-16.89, 0.31, 34.26], [-14.89, 1.88, 33.81], [-1.88, 3.6, 33.34], [-21.49, 5.0, 32.78], [-19.57, 3.32, 32.27], [-17.51, 5.08, 31.95], [-15.28, 3.45, 31.82], [-12.94, 4.84, 31.46], [-0.02, 0.13, 30.41], [-19.87, 1.97, 30.0], [-17.56, 0.6, 29.83], [-15.2, 1.82, 29.83], [-13.58, 6.12, 29.1]], "relaxed_positions_A": [[-16.28, 6.19, 6.8], [-11.73, 3.95, 6.69], [-15.39, 2.24, 6.69], [-13.57, 3.1, 8.15], [-14.49, 5.37, 8.1], [-12.64, 0.83, 8.1], [-16.28, 0.0, 9.65], [-11.77, 3.93, 9.63], [-15.36, 2.26, 9.63], [-13.57, 3.1, 11.11], [-14.49, 5.37, 11.12], [-12.64, 0.83, 11.12], [-16.28, 0.0, 12.61], [-11.78, 3.92, 12.61], [-15.36, 2.27, 12.61], [-13.57, 3.1, 14.11], [-14.49, 5.37, 14.11], [-12.64, 0.83, 14.11], [-16.28, 0.0, 15.61], [-11.78, 3.92, 15.61], [-15.36, 2.27, 15.61], [-13.57, 3.1, 17.1], [-14.49, 5.37, 17.1], [-12.64, 0.83, 17.1], [-16.28, 0.0, 18.6], [-11.78, 3.92, 18.6], [-15.36, 2.27, 18.6], [-13.57, 3.1, 20.09], [-14.49, 5.37, 20.09], [-12.64, 0.83, 20.09], [-16.28, 0.0, 21.59], [-11.78, 3.92, 21.59], [-15.36, 2.27, 21.59], [-13.56, 3.11, 23.08], [-14.5, 5.38, 23.1], [-12.63, 0.83, 23.1], [-16.32, 0.03, 24.57], [-11.74, 3.93, 24.54], [-15.37, 2.29, 24.56], [-13.56, 3.11, 26.0], [-14.5, 5.38, 26.05], [-12.65, 0.83, 26.09], [-16.25, 0.02, 27.48], [-11.75, 3.87, 27.37], [-15.42, 2.4, 27.48], [-10.86, 6.19, 6.8], [-6.31, 3.95, 6.69], [-9.97, 2.24, 6.69], [-8.14, 3.1, 8.15], [-9.06, 5.37, 8.1], [-7.21, 0.83, 8.1], [-10.85, 0.0, 9.65], [-6.35, 3.93, 9.63], [-9.93, 2.26, 9.63], [-8.14, 3.1, 11.11], [-9.07, 5.37, 11.12], [-7.21, 0.83, 11.12], [-10.85, 0.0, 12.61], [-6.35, 3.92, 12.61], [-9.93, 2.27, 12.61], [-8.14, 3.1, 14.11], [-9.07, 5.37, 14.11], [-7.22, 0.83, 14.11], [-10.85, 0.0, 15.61], [-6.35, 3.92, 15.61], [-9.93, 2.27, 15.61], [-8.14, 3.1, 17.1], [-9.07, 5.37, 17.1], [-7.22, 0.83, 17.1], [-10.85, 0.0, 18.6], [-6.35, 3.92, 18.6], [-9.93, 2.27, 18.6], [-8.14, 3.1, 20.09], [-9.07, 5.37, 20.09], [-7.22, 0.83, 20.09], [-10.85, 0.0, 21.59], [-6.35, 3.92, 21.59], [-9.93, 2.27, 21.59], [-8.15, 3.08, 23.09], [-9.07, 5.36, 23.11], [-7.23, 0.82, 23.08], [-10.83, 6.19, 24.58], [-6.36, 3.91, 24.56], [-9.92, 2.25, 24.58], [-8.13, 3.06, 26.09], [-9.06, 5.35, 26.24], [-7.16, 0.8, 26.11], [-10.9, 6.13, 27.58], [-6.26, 3.91, 27.51], [-9.92, 2.14, 27.48], [-5.43, 6.19, 6.8], [-0.88, 3.95, 6.69], [-4.54, 2.24, 6.69], [-2.71, 3.1, 8.15], [-3.64, 5.37, 8.1], [-1.78, 0.83, 8.1], [-5.43, 0.0, 9.65], [-0.92, 3.93, 9.63], [-4.5, 2.26, 9.63], [-2.71, 3.1, 11.11], [-3.64, 5.37, 11.12], [-1.78, 0.83, 11.12], [-5.43, 0.0, 12.61], [-0.93, 3.92, 12.61], [-4.5, 2.27, 12.61], [-2.71, 3.1, 14.11], [-3.64, 5.37, 14.11], [-1.79, 0.83, 14.11], [-5.43, 0.0, 15.61], [-0.93, 3.92, 15.61], [-4.5, 2.27, 15.61], [-2.71, 3.1, 17.1], [-3.64, 5.37, 17.1], [-1.79, 0.83, 17.1], [-5.43, 0.0, 18.6], [-0.93, 3.92, 18.6], [-4.5, 2.27, 18.6], [-2.71, 3.1, 20.09], [-3.64, 5.37, 20.09], [-1.79, 0.83, 20.09], [-5.43, 0.0, 21.59], [-0.93, 3.92, 21.59], [-4.5, 2.27, 21.59], [-2.71, 3.1, 23.05], [-3.64, 5.37, 23.09], [-1.79, 0.83, 23.08], [-5.45, 6.19, 24.52], [-0.91, 3.92, 24.55], [-4.52, 2.26, 24.53], [-2.71, 3.07, 25.93], [-3.65, 5.35, 26.1], [-1.76, 0.83, 26.1], [-5.33, 6.19, 27.49], [-1.08, 3.93, 27.58], [-4.39, 2.22, 27.59], [-0.0, 6.19, 6.8], [-17.16, 3.95, 6.69], [-20.82, 2.24, 6.69], [-18.99, 3.1, 8.15], [-19.92, 5.37, 8.1], [-18.06, 0.83, 8.1], [-21.71, 0.0, 9.65], [-17.2, 3.93, 9.63], [-20.79, 2.26, 9.63], [-19.0, 3.1, 11.11], [-19.92, 5.37, 11.12], [-18.06, 0.83, 11.12], [0.0, 0.0, 12.61], [-17.21, 3.92, 12.61], [-20.78, 2.27, 12.61], [-19.0, 3.1, 14.11], [-19.92, 5.37, 14.11], [-18.07, 0.83, 14.11], [0.0, 0.0, 15.61], [-17.21, 3.92, 15.61], [-20.78, 2.27, 15.61], [-19.0, 3.1, 17.1], [-19.92, 5.37, 17.1], [-18.07, 0.83, 17.1], [0.0, 0.0, 18.6], [-17.21, 3.92, 18.6], [-20.78, 2.27, 18.6], [-19.0, 3.1, 20.09], [-19.92, 5.37, 20.09], [-18.07, 0.83, 20.09], [0.0, 0.0, 21.59], [-17.21, 3.92, 21.59], [-20.78, 2.27, 21.59], [-19.0, 3.11, 23.1], [-19.93, 5.38, 23.1], [-18.08, 0.84, 23.1], [-21.71, 0.01, 24.58], [-17.24, 3.95, 24.58], [-20.79, 2.28, 24.6], [-19.07, 3.14, 26.11], [-20.01, 5.41, 26.19], [-18.08, 0.86, 26.18], [-0.1, 6.17, 27.61], [-17.21, 4.02, 27.41], [-20.83, 2.29, 27.76], [-1.86, 1.66, 48.41], [-11.29, 2.76, 49.33], [-9.56, 4.46, 48.0], [-7.1, 3.39, 48.8], [-5.58, 4.43, 47.15], [-3.12, 3.62, 47.16], [-11.77, 1.98, 46.93], [-9.73, 0.42, 46.31], [-7.59, 2.42, 46.27], [-5.75, 0.25, 45.53], [-3.54, 1.85, 45.06], [-12.15, 3.42, 44.76], [-10.2, 5.08, 44.24], [-8.13, 3.55, 43.8], [-6.05, 5.03, 43.36], [-4.1, 3.41, 42.84], [-12.79, 1.98, 42.51], [-10.75, 0.2, 42.05], [-8.69, 1.97, 41.62], [-6.5, 0.34, 41.27], [-4.53, 1.93, 40.73], [-2.44, 0.45, 40.31], [-11.22, 5.03, 39.87], [-9.26, 3.41, 39.35], [-7.1, 5.08, 39.02], [-5.06, 3.29, 38.56], [-3.01, 5.07, 38.13], [-11.67, 0.34, 37.78], [-9.69, 1.93, 37.24], [-7.61, 0.45, 36.82], [-5.53, 1.93, 36.38], [-3.58, 0.31, 35.86], [-12.27, 5.08, 35.53], [-10.23, 3.29, 35.07], [-8.17, 5.07, 34.64], [-6.02, 3.4, 34.25], [-4.01, 4.98, 33.8], [-12.69, 0.51, 33.39], [-10.59, 1.95, 32.83], [-8.83, 0.16, 32.19], [-6.83, 1.99, 31.92], [-4.44, 0.47, 31.89], [-1.95, 1.53, 31.5], [-10.97, 3.17, 30.54], [-9.64, 5.37, 29.71], [-7.06, 4.01, 30.04], [-4.69, 5.34, 29.68], [-2.9, 3.33, 29.58], [-12.72, 4.75, 48.41], [-0.44, 5.86, 49.33], [-20.42, 1.36, 48.0], [-17.95, 0.29, 48.8], [-16.43, 1.34, 47.15], [-13.97, 0.53, 47.16], [-0.92, 5.08, 46.93], [-20.59, 3.51, 46.31], [-18.44, 5.52, 46.27], [-16.61, 3.35, 45.53], [-14.39, 4.95, 45.06], [-1.29, 0.33, 44.76], [-21.06, 1.98, 44.24], [-18.98, 0.45, 43.8], [-16.91, 1.93, 43.36], [-14.95, 0.31, 42.84], [-1.94, 5.08, 42.51], [-21.6, 3.29, 42.05], [-19.55, 5.07, 41.62], [-17.36, 3.44, 41.27], [-15.38, 5.02, 40.73], [-13.3, 3.55, 40.31], [-0.37, 1.93, 39.87], [-20.12, 0.31, 39.35], [-17.96, 1.98, 39.02], [-15.92, 0.2, 38.56], [-13.86, 1.97, 38.13], [-0.81, 3.44, 37.78], [-20.55, 5.02, 37.24], [-18.46, 3.55, 36.82], [-16.39, 5.03, 36.38], [-14.43, 3.41, 35.86], [-1.42, 1.98, 35.53], [-21.09, 0.2, 35.07], [-19.03, 1.97, 34.64], [-16.86, 0.3, 34.27], [-14.85, 1.87, 33.83], [-1.84, 3.58, 33.36], [-21.44, 4.98, 32.81], [-19.52, 3.31, 32.28], [-17.48, 5.09, 31.94], [-15.26, 3.43, 31.82], [-12.93, 4.81, 31.48], [0.04, 0.07, 30.4], [-19.88, 2.0, 30.0], [-17.59, 0.6, 29.81], [-15.22, 1.84, 29.8], [-13.64, 6.08, 29.1]], "largest_force_eV_per_A": 0.07}, "notes_on_the_results": {"warnings": ["Alone, the slab of RuAs₂ has states deep in its gap, as a face that isn't fully reconstructed does. Its bare levels, the dipole and the work may therefore be far from a real surface's, and so may the line-up where the crystals hardly bond.", "The joined cell has next to no gap in r²SCAN, so the offsets depend on how the states there are filled."]}, "run_times": ["structure search with the learned potential PET-MAD and D3 (276 atoms): 540 s on 16 vCPUs (AMD EPYC).", "r²SCAN+rVV10 potentials and edges of a bulk crystal in our DFT code, 2 runs (6 to 8 atoms): 5 to 9 s each on 16 vCPUs (AMD EPYC).", "HSE06 band edges of a bulk crystal in our DFT code, 2 runs (6 to 8 atoms): 8 to 17 s each on 16 vCPUs (AMD EPYC).", "r²SCAN+rVV10 relaxation of a slab in our DFT code, 2 runs (276 atoms): 1,927 to 2,203 s each on 60 vCPUs (Intel Xeon).", "r²SCAN+rVV10 single point of a slab in our DFT code, 2 runs (276 atoms): 638 to 644 s each on 60 vCPUs (Intel Xeon).", "r²SCAN+rVV10 relaxation of a slab in our DFT code, 3 runs (96 to 180 atoms): 309 to 1,906 s each on 16 vCPUs (Intel Xeon).", "r²SCAN+rVV10 single point of a slab in our DFT code, 3 runs (96 to 180 atoms): 179 to 352 s each on 16 vCPUs (Intel Xeon)."]}